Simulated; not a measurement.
{"material": "amorphous Si₇₂Al₁₇Y₁₁ oxide", "family": "silicate, aluminate and oxynitride glasses", "design": {"Al": 17, "Mg": 0, "Sr": 0, "La": 0, "Y": 11, "Sc": 0, "Ta": 0, "Ti": 0, "nitrogen": 0}, "nominal_atomic_percent": {"Si": 25.18, "Al": 5.94, "Y": 3.85, "O": 65.03}, "method": "One small cell of this glass, which a learned potential quenched from the melt. r²SCAN in the DFT code relaxed the atoms without spin, in a cell whose volume the potential had set, and HSE06 was run on the result. A gap lies between a cell's highest filled and lowest empty levels at Γ, so tail and defect states count. The formation energy is from the elements' crystals and O₂ and N₂ molecules, with no correction. The quench is many orders of magnitude faster than any real melt's, and the glass has no hydrogen or pores, so a deposited film may be denser or lighter. This composition may crystallise or unmix when it is really melted.", "check_against_measurements": "None of these values has been checked against measurements.", "atoms_in_the_cell": {"Al": 5, "O": 52, "Si": 20, "Y": 3}, "shows_crystalline_order": false, "formation_energy_ev_per_atom": -3.043, "r2scan_gap_ev": 4.622, "hse06_gap_ev": 5.834, "relaxation": {"converged": true, "steps": 7, "energy_change_ev": -0.117, "largest_force_left_ev_per_angstrom": 0.043}, "structure_from_the_learned_potential": {"cubic_cell_side_angstrom": 10.503, "positions_angstrom": {"Al": [[3.636, 8.194, 2.076], [1.683, 2.429, 9.975], [7.482, 7.776, 4.284], [8.793, 6.137, 6.258], [6.775, 4.035, 0.108]], "O": [[9.169, 7.738, 9.391], [9.177, 2.281, 7.794], [0.427, 3.724, 3.604], [5.897, 2.555, 0.061], [5.362, 7.328, 8.206], [7.107, 9.126, 10.253], [10.032, 0.16, 6.828], [2.486, 9.546, 1.996], [1.975, 5.427, 6.87], [10.069, 7.301, 6.85], [5.049, 0.174, 9.827], [3.073, 6.55, 2.135], [3.336, 5.857, 9.145], [2.741, 3.976, 2.472], [4.867, 4.811, 7.407], [5.894, 5.281, 9.811], [1.391, 3.986, 9.158], [3.44, 5.457, 4.571], [4.517, 2.269, 8.279], [7.484, 0.076, 7.338], [4.428, 9.537, 6.198], [0.256, 10.068, 3.288], [8.291, 0.194, 2.789], [7.036, 3.908, 4.107], [0.77, 2.996, 0.992], [6.157, 1.411, 3.774], [6.868, 3.264, 7.914], [8.447, 3.868, 9.823], [9.384, 10.326, 9.489], [10.22, 5.764, 2.195], [7.519, 4.558, 1.592], [4.18, 8.404, 3.748], [9.353, 8.89, 1.23], [8.081, 1.867, 5.473], [0.787, 9.002, 8.256], [6.672, 9.33, 4.259], [2.274, 10.019, 4.648], [0.772, 6.368, 9.079], [9.15, 8.382, 3.919], [5.922, 10.315, 1.809], [7.529, 7.334, 5.984], [3.258, 2.057, 0.022], [5.111, 4.838, 2.619], [0.969, 6.29, 4.507], [5.476, 2.732, 5.85], [4.692, 8.368, 0.711], [9.168, 5.443, 4.732], [2.485, 7.776, 5.752], [8.871, 4.982, 7.52], [1.881, 1.56, 2.959], [1.077, 1.14, 8.979], [6.954, 6.522, 3.288]], "Si": [[8.578, 1.101, 6.824], [5.649, 9.591, 0.381], [6.709, 2.511, 4.809], [8.704, 9.064, 10.247], [4.686, 1.785, 9.861], [8.387, 3.634, 8.204], [3.602, 5.267, 2.913], [10.45, 7.597, 8.404], [6.703, 4.991, 2.921], [6.702, 0.031, 3.186], [9.348, 9.497, 2.719], [10.382, 5.29, 3.712], [1.84, 10.477, 3.092], [0.119, 0.017, 8.44], [3.513, 8.949, 5.073], [4.931, 5.883, 8.692], [2.292, 6.151, 5.445], [1.972, 5.344, 8.502], [5.368, 3.281, 7.36], [1.441, 3.053, 2.508]], "Y": [[0.343, 8.844, 5.433], [6.218, 8.864, 7.067], [10.124, 4.882, 0.323]]}}, "structure_relaxed_by_dft": {"cubic_cell_side_angstrom": 10.503, "positions_angstrom": {"Al": [[3.648, 8.16, 2.042], [1.698, 2.466, 9.976], [7.449, 7.776, 4.308], [8.768, 6.139, 6.267], [6.756, 4.01, 0.137]], "O": [[9.175, 7.775, 9.362], [9.19, 2.302, 7.818], [0.41, 3.703, 3.618], [5.909, 2.514, 0.101], [5.373, 7.288, 8.19], [7.107, 9.153, 10.23], [10.03, 0.201, 6.828], [2.524, 9.548, 1.954], [1.977, 5.441, 6.863], [10.062, 7.328, 6.832], [5.012, 0.151, 9.863], [3.05, 6.528, 2.112], [3.34, 5.849, 9.155], [2.733, 3.96, 2.492], [4.847, 4.774, 7.416], [5.873, 5.244, 9.83], [1.364, 4.027, 9.168], [3.454, 5.465, 4.564], [4.526, 2.243, 8.304], [7.484, 0.111, 7.341], [4.428, 9.52, 6.179], [0.285, 9.99, 3.263], [8.32, 0.181, 2.791], [7.009, 3.942, 4.141], [0.764, 3.033, 0.995], [6.187, 1.437, 3.746], [6.872, 3.25, 7.906], [8.44, 3.874, 9.84], [9.414, 10.345, 9.515], [10.217, 5.748, 2.205], [7.521, 4.542, 1.616], [4.18, 8.37, 3.718], [9.339, 8.864, 1.222], [8.085, 1.911, 5.487], [0.782, 9.046, 8.234], [6.678, 9.344, 4.276], [2.292, 10.003, 4.61], [0.786, 6.42, 9.058], [9.14, 8.368, 3.924], [5.942, 10.293, 1.824], [7.504, 7.344, 6.008], [3.256, 2.076, 0.036], [5.11, 4.84, 2.59], [0.982, 6.268, 4.48], [5.471, 2.688, 5.857], [4.74, 8.326, 0.707], [9.165, 5.438, 4.747], [2.477, 7.778, 5.723], [8.854, 5.003, 7.55], [1.838, 1.535, 2.916], [1.09, 1.173, 8.972], [6.956, 6.53, 3.282]], "Si": [[8.563, 1.143, 6.84], [5.651, 9.586, 0.4], [6.702, 2.522, 4.816], [8.699, 9.085, 10.239], [4.691, 1.769, 9.88], [8.373, 3.645, 8.227], [3.598, 5.261, 2.908], [10.46, 7.636, 8.378], [6.689, 4.997, 2.929], [6.727, 0.038, 3.194], [9.35, 9.462, 2.717], [10.378, 5.268, 3.727], [1.857, 10.451, 3.053], [0.119, 0.063, 8.439], [3.537, 8.932, 5.042], [4.935, 5.849, 8.691], [2.296, 6.146, 5.431], [1.977, 5.37, 8.496], [5.36, 3.248, 7.362], [1.429, 3.05, 2.519]], "Y": [[0.374, 8.865, 5.395], [6.195, 8.886, 7.118], [10.111, 4.904, 0.326]]}}, "run_times": ["a learned potential's quench at 7 K/ps in LAMMPS, 4 melts to a run, 4 runs (398 to 403 atoms): 3,652 to 4,307 s each on 4 vCPUs (AMD EPYC).", "a learned potential's quench of 6 small cells in LAMMPS (80 atoms): 172 s on 4 vCPUs (AMD EPYC).", "r²SCAN relaxation, 6 runs (80 atoms): 24 to 71 s each on 16 vCPUs (Intel Xeon).", "r²SCAN single point, 6 runs (80 atoms): 7 to 17 s each on 16 vCPUs (Intel Xeon).", "HSE06 single point, 6 runs (80 atoms): 23 to 38 s each on 16 vCPUs (Intel Xeon)."]}